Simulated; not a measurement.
{"series": "The (100) films of W (bcc)", "what_changes": "the thickness", "about": "These values are gathered from the members' own records, and the series may have further members that aren't given here. A pair of members is compared in the methods that have both. The methods disagree on it if two put it in opposite orders, each by more than any stated margin, and it's otherwise too close to tell if one is within that margin. Signs are counted likewise. A percentage is null where the mean size is within the margin. Agreement between methods doesn't show that they're right.", "quantities": [{"quantity": "the ballistic conductance per area along [001], in 1/(fΩ m²)", "methods_and_checks": ["Plane-wave DFT in VASP, for perfect, free-standing cuts through the crystal, relaxed in r²SCAN in their shortest repeat, and scaled to each other method's lattice. PBEsol+SOC has spin–orbit coupling. Sizes are nominal. The ballistic conductance counts the open channels at 300 K, and isn't a resistivity. It hasn't been checked against measurements."], "members": [{"member": "0.48 nm, of W3", "note": "It has moments in r²SCAN, unlike the bulk in these runs. r²SCAN tends to overestimate a metal's moments, so they may be too large or spurious. The methods differ by over half on the largest moment, which is part of their spread. PBEsol's state has some spin, which PBEsol+SOC leaves out, so their difference needn't have the size, or even the sign, of spin–orbit coupling's own effect.", "r²SCAN": 1.31, "PBEsol": 2.03, "RPBE": 1.76, "PBEsol+SOC": 1.58}, {"member": "0.63 nm, of W4", "note": "It has moments in r²SCAN, unlike the bulk in these runs. r²SCAN tends to overestimate a metal's moments, so they may be too large or spurious. The methods differ by over half on the largest moment, which is part of their spread.", "r²SCAN": 0.938, "PBEsol": 1.11, "RPBE": 1.07, "PBEsol+SOC": 0.97}, {"member": "1.11 nm, of W7", "note": "The density hadn't fully settled in the relaxation's last step, so the structure and the moments that are listed with it are less sure. It has moments in r²SCAN, unlike the bulk in these runs. r²SCAN tends to overestimate a metal's moments, so they may be too large or spurious. The methods differ by over half on the largest moment, which is part of their spread.", "r²SCAN": 0.928, "PBEsol": 0.975, "RPBE": 0.948, "PBEsol+SOC": 0.659}, {"member": "1.75 nm, of W11", "r²SCAN": 0.674, "PBEsol": 0.741, "RPBE": 0.681, "PBEsol+SOC": 0.513}, {"member": "3.01 nm, of W19", "r²SCAN": 0.703, "PBEsol": 0.747, "RPBE": 0.696, "PBEsol+SOC": 0.591}], "agreement": {"margin": 0.03, "all methods": {"on_each_member's_sign": {"agree": 5, "disagree": 0}, "on_each_pair's_order": {"agree": 8, "disagree": 0, "too_close_to_tell": 2}}, "PBEsol against r²SCAN": {"on_each_member's_sign": {"agree": 5, "disagree": 0}, "on_each_pair's_order": {"agree": 8, "disagree": 0, "too_close_to_tell": 2}, "mean_difference": 0.21, "mean_absolute_difference_as_percent_of_the_mean_size": 23.1, "mean_absolute_difference_in_changes_between_members_as_percent_of_their_mean_size": 98.0}, "RPBE against r²SCAN": {"on_each_member's_sign": {"agree": 5, "disagree": 0}, "on_each_pair's_order": {"agree": 8, "disagree": 0, "too_close_to_tell": 2}, "mean_difference": 0.12, "mean_absolute_difference_as_percent_of_the_mean_size": 13.5, "mean_absolute_difference_in_changes_between_members_as_percent_of_their_mean_size": 68.9}, "PBEsol+SOC against r²SCAN": {"on_each_member's_sign": {"agree": 5, "disagree": 0}, "on_each_pair's_order": {"agree": 8, "disagree": 0, "too_close_to_tell": 2}, "mean_difference": -0.048, "mean_absolute_difference_as_percent_of_the_mean_size": 18.5, "mean_absolute_difference_in_changes_between_members_as_percent_of_their_mean_size": 84.3}}}, {"quantity": "the ballistic conductance per area along [011], in 1/(fΩ m²)", "methods_and_checks": ["Plane-wave DFT in VASP, for perfect, free-standing cuts through the crystal, relaxed in r²SCAN in their shortest repeat, and scaled to each other method's lattice. PBEsol+SOC has spin–orbit coupling. Sizes are nominal. The ballistic conductance counts the open channels at 300 K, and isn't a resistivity. It hasn't been checked against measurements."], "members": [{"member": "0.48 nm, of W3", "note": "It has moments in r²SCAN, unlike the bulk in these runs. r²SCAN tends to overestimate a metal's moments, so they may be too large or spurious. The methods differ by over half on the largest moment, which is part of their spread. PBEsol's state has some spin, which PBEsol+SOC leaves out, so their difference needn't have the size, or even the sign, of spin–orbit coupling's own effect.", "r²SCAN": 1.31, "PBEsol": 2.03, "RPBE": 1.75, "PBEsol+SOC": 1.51}, {"member": "0.63 nm, of W4", "note": "It has moments in r²SCAN, unlike the bulk in these runs. r²SCAN tends to overestimate a metal's moments, so they may be too large or spurious. The methods differ by over half on the largest moment, which is part of their spread.", "r²SCAN": 0.871, "PBEsol": 1.04, "RPBE": 0.991, "PBEsol+SOC": 0.899}, {"member": "1.11 nm, of W7", "note": "The density hadn't fully settled in the relaxation's last step, so the structure and the moments that are listed with it are less sure. It has moments in r²SCAN, unlike the bulk in these runs. r²SCAN tends to overestimate a metal's moments, so they may be too large or spurious. The methods differ by over half on the largest moment, which is part of their spread.", "r²SCAN": 0.925, "PBEsol": 0.976, "RPBE": 0.935, "PBEsol+SOC": 0.648}, {"member": "1.75 nm, of W11", "r²SCAN": 0.656, "PBEsol": 0.726, "RPBE": 0.666, "PBEsol+SOC": 0.502}, {"member": "3.01 nm, of W19", "r²SCAN": 0.664, "PBEsol": 0.717, "RPBE": 0.663, "PBEsol+SOC": 0.585}], "agreement": {"margin": 0.02, "all methods": {"on_each_member's_sign": {"agree": 5, "disagree": 0}, "on_each_pair's_order": {"agree": 8, "disagree": 1, "too_close_to_tell": 1}}, "PBEsol against r²SCAN": {"on_each_member's_sign": {"agree": 5, "disagree": 0}, "on_each_pair's_order": {"agree": 8, "disagree": 1, "too_close_to_tell": 1}, "mean_difference": 0.213, "mean_absolute_difference_as_percent_of_the_mean_size": 24.0, "mean_absolute_difference_in_changes_between_members_as_percent_of_their_mean_size": 92.7}, "RPBE against r²SCAN": {"on_each_member's_sign": {"agree": 5, "disagree": 0}, "on_each_pair's_order": {"agree": 8, "disagree": 1, "too_close_to_tell": 1}, "mean_difference": 0.116, "mean_absolute_difference_as_percent_of_the_mean_size": 13.1, "mean_absolute_difference_in_changes_between_members_as_percent_of_their_mean_size": 63.2}, "PBEsol+SOC against r²SCAN": {"on_each_member's_sign": {"agree": 5, "disagree": 0}, "on_each_pair's_order": {"agree": 8, "disagree": 1, "too_close_to_tell": 1}, "mean_difference": -0.0564, "mean_absolute_difference_as_percent_of_the_mean_size": 16.7, "mean_absolute_difference_in_changes_between_members_as_percent_of_their_mean_size": 72.4}}}, {"quantity": "the excess energy over the bulk and any surplus element, for the nominal surface, as a mean of both faces, in J/m²", "methods_and_checks": ["Plane-wave DFT in VASP, for perfect, free-standing cuts through the crystal, relaxed in r²SCAN in their shortest repeat, and scaled to each other method's lattice. PBEsol+SOC has spin–orbit coupling. Sizes are nominal. The ballistic conductance counts the open channels at 300 K, and isn't a resistivity. It hasn't been checked against measurements."], "members": [{"member": "0.48 nm, of W3", "note": "It has moments in r²SCAN, unlike the bulk in these runs. r²SCAN tends to overestimate a metal's moments, so they may be too large or spurious. The methods differ by over half on the largest moment, which is part of their spread. PBEsol's state has some spin, which PBEsol+SOC leaves out, so their difference needn't have the size, or even the sign, of spin–orbit coupling's own effect.", "r²SCAN": 4.48, "PBEsol": 4.54, "RPBE": 3.99}, {"member": "0.63 nm, of W4", "note": "It has moments in r²SCAN, unlike the bulk in these runs. r²SCAN tends to overestimate a metal's moments, so they may be too large or spurious. The methods differ by over half on the largest moment, which is part of their spread.", "r²SCAN": 4.28, "PBEsol": 4.32, "RPBE": 3.77}, {"member": "1.11 nm, of W7", "note": "The density hadn't fully settled in the relaxation's last step, so the structure and the moments that are listed with it are less sure. It has moments in r²SCAN, unlike the bulk in these runs. r²SCAN tends to overestimate a metal's moments, so they may be too large or spurious. The methods differ by over half on the largest moment, which is part of their spread.", "r²SCAN": 4.38, "PBEsol": 4.35, "RPBE": 3.83}, {"member": "1.75 nm, of W11", "r²SCAN": 4.38, "PBEsol": 4.35, "RPBE": 3.83}, {"member": "3.01 nm, of W19", "r²SCAN": 4.4, "PBEsol": 4.36, "RPBE": 3.84}], "agreement": {"margin": 0.03, "all methods": {"on_each_member's_sign": {"agree": 5, "disagree": 0}, "on_each_pair's_order": {"agree": 5, "disagree": 0, "too_close_to_tell": 5}}, "PBEsol against r²SCAN": {"on_each_member's_sign": {"agree": 5, "disagree": 0}, "on_each_pair's_order": {"agree": 5, "disagree": 0, "too_close_to_tell": 5}, "mean_difference": 0.0, "mean_absolute_difference_as_percent_of_the_mean_size": 0.9, "mean_absolute_difference_in_changes_between_members_as_percent_of_their_mean_size": 64.3}, "RPBE against r²SCAN": {"on_each_member's_sign": {"agree": 5, "disagree": 0}, "on_each_pair's_order": {"agree": 7, "disagree": 0, "too_close_to_tell": 3}, "mean_difference": -0.532, "mean_absolute_difference_as_percent_of_the_mean_size": 12.1, "mean_absolute_difference_in_changes_between_members_as_percent_of_their_mean_size": 42.9}}}]}